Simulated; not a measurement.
{"formula": "Rb4RhTeCl12", "space_group": "P4/mmm", "property": "magnetocrystalline anisotropy and orbital moments", "method": {"name": "r²SCAN with spin–orbit coupling, by second variation with a local stand-in for r²SCAN's exchange–correlation kernel in the spins' response", "program": "dft", "known_error": "On 20 ferromagnetic metals in our tests, given their measured structures and orders, it had the measured easy direction for 15 and the anisotropy constant within a factor of two for 10, but another order can reverse its sign."}, "notes": ["These values belong to the calculated collinear order, which may well not be the real one, and another order would have others.", "The finest k-mesh has 864 points, with 261 empty bands and a smearing of 0.1 eV.", "An element's sites are numbered as they come in the structure.", "The remaining notes are on the crystal's structure and ground state.", "Without a U, r²SCAN+rVV10 can turn an insulating oxide or halide with moments into a metal.", "The magnetic orders were compared without spin–orbit coupling, which is strong on Rh, and can change which is lowest.", "r²SCAN+rVV10 can give a metal moments that are too large, or that the real one lacks, and can choose the wrong order."], "caution": "The crystal's structure or ground state is in some doubt; see the notes after the results.", "values": {"anisotropy_constant_MJ_per_m3": null}, "structure": {"cell": {"a": 6.955, "c": 10.147}, "sites": [["Rb", "4i", 0, 0.5, 0.239], ["Rh", "1a", 0, 0, 0], ["Te", "1d", 0.5, 0.5, 0.5], ["Cl", "2g", 0, 0, 0.2316], ["Cl", "2h", 0.5, 0.5, 0.2508], ["Cl", "4j", 0.2366, 0.2366, 0], ["Cl", "4k", 0.2452, 0.2452, 0.5]], "relaxed_in": "r²SCAN+rVV10", "starting_structure": "a guess, made by putting other elements into another crystal's structure, and relaxing or resizing it with learned potentials"}, "ground_state": {"method": "r²SCAN+rVV10", "program": "dft", "energy_above_hull_meV_per_atom": 0, "magnetic_order": "ferromagnetic", "kind_of_order_is_decided_in_this_method": false}, "notes_on_the_results": {"notes": ["None of the figures below is given as a value, since it is an oxide or a halide that comes out as a metal, which is often false and then spoils the anisotropy.", "Spin–orbit coupling is added to the collinear state by second variation. In r²SCAN the spin moments within atomic spheres are Rh 0.42, Cl3 0.04 μB.", "The easy axis comes out as c. Spins at right angles to it, along a, cost 2.01 meV per magnetic atom more, so K = 0.65 MJ/m³, to within about 0.04 from the k-points and their smearing.", "Orbital moments within atomic spheres, in second variation, with the spins along c and then along a, and positive where parallel to the atom's spin: Rh −0.039 and 0.226; Cl3 0.004 and 0.013 μB.", "The remaining notes are on the crystal's structure and ground state.", "The magnetic order is undecided, since the lowest states are too close to rank with confidence.", "The ground state's Fermi level lies about 0.3 eV below a gap of about 1.5 eV, with 1 hole between them for every 18 atoms."]}, "run_times": {"this_property": ["r²SCAN single point with force-theorem magnetic anisotropy, 2 runs (18 atoms, 108 k-points, spin-polarised): 2.4 min and 19 min (864-point k-mesh for the non-self-consistent bands) on 16 vCPUs (Intel Xeon).", "pymatgen, Ewald sums of magnetic dipoles: 1 s on 4 vCPUs (AMD EPYC).", "Together these used 5.8 vCPU-hours."]}}